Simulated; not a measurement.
{"material": "Fm-3m Rh(100) on I4mm BaSrTi₂O₆(110) [perovskite (100)]", "family": "metals on semiconductors and insulators", "design": {"substrate": "BaSrTi2O6", "film": "Rh", "fit": 1}, "method": "One abrupt interface between two stoichiometric slabs in vacuum, at 0 K, with the film strained to the substrate. Indices are on the axes of each space group's standard setting. Each crystal was relaxed beforehand in r²SCAN+rVV10 in VASP. The learned potential PET-MAD ranked its faces and endings, and with D3 chose the arrangement, and but for magnetic metals and some other magnets set the film's thinning and inner displacements and each slab's far face, which DFT holds as they are. r²SCAN+rVV10 in our DFT code (PAW, 480 eV, dipole correction) relaxed up to 6 Å on each side of the interface, and the same atoms of each slab alone, for up to three pairs of endings. The values are those of the pair with the highest work of separation less the cost of its two cuts, which is the potential's less what the bare slabs gain in DFT. Band edges are those of the unstrained bulk crystals in HSE06, plus any spin–orbit shift from r²SCAN in VASP, lined up by the atoms' potentials in each slab's middle, and followed to the interface along any field there.", "check_against_measurements": {"summary": "The barriers were compared with published measurements on 249 pairs, whatever face was measured and with a pair's two barriers related by its measured gap, and were 0.45 eV off for electrons and 0.53 for holes (root mean square), with the largest misses on wide gaps. Their differences between two substrates under one metal beat predicting none, though for electrons only narrowly without the gaps of over 5 eV, but those between two metals on one substrate didn't: they were 0.44 eV off against 0.38, though 70% of those measured at 0.2 eV or more had the right sign. The works were compared with those of 62 pairs, mostly from liquid drops on ceramics or glass and then raised by 28% (the median by which the solid metals' calculated surface energies exceed their liquids' measured surface tensions), and were 0.76 J/m² too high on average, most of all on nitrides, SiC and diamond, and their differences were worse than predicting none (1.04 against 0.54 J/m²). The dipole is unchecked. Where two metals' barriers were calculated to differ by 0.65 eV or more, the measured difference was typically a third of that, so a ranking of metals is the calculation's, and may not hold in real contacts. The 25 electron barriers that were calculated at 0.6 eV or less, with 1.5 eV or more for holes, were 0.5 eV too low on average. About a fifth of the library was added after this comparison: most of its magnets, ordered alloys and semimetals, every crystal of over 24 atoms, and those with Pr, Nd or a noble gas. Eleven electron barriers with those metals, seven of them Cr's, were then 0.77 eV off, or 0.43 without Cr on BN, which was 2.2 eV too low. Three more were stopped unfinished.", "properties": {"electron barrier": {"bar": "missed, with an error in a change of substrate of 0.63 eV, against a bar of 0.40 and 1.31 for predicting no change", "least_change_taken_as_resolved": "0.65 eV"}, "hole barrier": {"bar": "missed, with an error in a change of substrate of 0.80 eV, against a bar of 0.40 and 1.71 for predicting no change", "least_change_taken_as_resolved": "0.8 eV"}}, "failed": {"a barrier's change between two metals on one substrate": "an error of 0.44 eV, against a bar of 0.40 and 0.38 for predicting no change", "work of separation": "an error in a change of 1.04 J/m², against a bar of 0.45 and 0.54 for predicting no change"}}, "known_limit": "Against measurements of liquid metals on crystals with a gap, this method's works of separation did worse than predicting no change. They are those of ideal, clean faces, and can be many times the measured ones, above all on diamond, SiC and nitrides. Our DFT code often warns that a k-mesh, which is shifted off Γ, lacks the crystal's symmetry. For 107 bulk crystals with that warning, the HSE06 gaps were within 0.1 eV of VASP's. Its effect on the slabs is untested.", "warnings": ["BaSrTi₂O₆ is a small ordered cell, which stands for a crystal whose mixed atoms are usually disordered. Its gap and band edges may differ from a random one's by a few tenths of an eV.", "Nothing tests how far the two crystals would react in time, or whether this interface could be grown. Other faces, endings or oxygen contents can give very different values."], "substrate": {"formula": "BaSrTi2O6", "space_group": "I4mm", "lattice_lengths_A": [5.577, 5.577, 7.928], "face": "(110)", "cells_in_the_ending": 1, "outer_planes_before_relaxing": "Ti₂O₄, BaSrO₂ at 2.0 Å", "on_the_relaxed_bare_face": "each element's outermost atom lies at a depth of 0.0 Å for O, 0.1 Å for Ti, 1.8 Å for Sr and 1.9 Å for Ba", "hse06_gap_eV": 3.31, "r2scan_rvv10_gap_without_spin_orbit_coupling_eV": 2.23, "spin_orbit_coupling_included": true, "bare_ionisation_energy_eV": 7.32, "bare_electron_affinity_eV": 4.01}, "film": {"formula": "Rh", "space_group": "Fm-3m", "lattice_lengths_A": [3.795, 3.795, 3.795], "face": "(100)", "cells_in_the_ending": 1, "outer_planes_before_relaxing": "Rh, Rh at 1.9 Å", "note": "The lattice lengths are the unstrained crystal's, and the bare levels the strained film's.", "bare_work_function_eV": 5.17}, "fit": "4 cells of Rh(100) on 1 of BaSrTi₂O₆(110), with [01-1] along [1-11], in 31.3 Å² and 78 atoms; the film is strained by +4.5% and +3.9% in the plane and −3.7% along its normal", "values": {"electron_barrier_eV": 0.54, "hole_barrier_eV": 2.76, "work_of_separation_J_per_m2": 2.73, "shortest_distance_across_A": 2.04, "interface_dipole_eV": 0.61}, "standard_errors": {}, "definitions": {"electron_barrier_eV": "The substrate's conduction edge less the Fermi level.", "hole_barrier_eV": "The Fermi level less the substrate's valence edge.", "work_of_separation_J_per_m2": "The energy to part the interface into two relaxed slabs, with the film still strained.", "shortest_distance_across_A": "The shortest distance between an atom of the substrate and one of the film.", "interface_dipole_eV": "How far joining raises the film's levels against the substrate's, from where a common vacuum level puts them."}, "search": ["the learned potential PET-MAD, with D3's dispersion, relaxed 32 placings of 2 pairs of endings, and has a work of separation of 2.66 J/m² for this one", "BaSrTi₂O₆ ends, before relaxing and in one cell of its face, in Ti₂O₄, BaSrO₂ at 2.0 Å", "BaSrTi₂O₆'s indices are on its ordered cell's axes, and its (110) is the (100) face of its parent perovskite"], "other_endings": ["in the same DFT with BaSrTi₂O₆ ending in BaSrO₂, Ti₂O₄ at 2.0 Å, which ranks 1.53 J/m² behind: electron barrier 0.84 eV, hole barrier 2.47 eV, dipole +3.46 eV and work of separation 1.21 J/m², with a bare ionisation energy of 4.18 eV for BaSrTi₂O₆ and Rh–O nearest across (its joined cell's furthest atom, of Sr, moved 0.30 Å)"], "bonding": "shortest distance across 2.04 Å (Rh–O, the film's atom first); contacts within 1.17 times their covalent radii and 0.7 Å of both atoms' shortest: Rh–O 12.8 per nm² at 2.04 Å", "structure": {"cell_A": [[5.592, 0.0, 0.0], [-0.029, 5.591, 0.0], [0.0, 0.0, 44.8]], "symbols": "Ba Sr O O O Ti Ti O O O Ba Sr O O O Ti Ti O O O Ba Sr O O O Ti Ti O O O Ba Sr O O O Ti Ti O O O Ba Sr O O O Ti Ti O O O Rh Rh Rh Rh Rh Rh Rh Rh Rh Rh Rh Rh Rh Rh Rh Rh Rh Rh Rh Rh Rh Rh Rh Rh Rh Rh Rh Rh", "substrate_atoms": 50, "positions_from_the_learned_potential_A": [[2.77, 2.82, 7.16], [0.0, 0.01, 7.44], [2.72, 0.03, 7.17], [5.54, 2.87, 7.17], [1.34, 4.23, 9.11], [2.79, 0.01, 9.06], [-0.01, 2.8, 9.06], [4.12, 4.24, 9.09], [1.35, 1.45, 9.09], [4.15, 1.43, 9.08], [5.57, 0.02, 11.12], [2.78, 2.81, 11.12], [5.51, 2.84, 11.09], [2.75, 0.06, 11.09], [4.13, 1.45, 13.05], [-0.01, 2.79, 13.05], [2.77, 5.59, 13.05], [1.33, 1.46, 13.05], [4.11, 4.25, 13.05], [1.32, 4.25, 13.06], [2.76, 2.82, 15.02], [5.58, 0.01, 15.02], [2.74, 0.05, 15.02], [5.53, 2.85, 15.02], [1.32, 4.25, 16.99], [2.77, 5.59, 16.99], [-0.01, 2.79, 16.99], [4.11, 4.25, 16.99], [1.33, 1.46, 16.99], [4.13, 1.45, 17.0], [5.57, 0.02, 18.97], [2.77, 2.8, 18.97], [5.52, 2.84, 18.97], [2.75, 0.06, 18.97], [4.14, 1.46, 20.93], [5.57, 2.79, 20.91], [2.76, 5.58, 20.91], [1.33, 1.46, 20.93], [4.11, 4.26, 20.94], [1.33, 4.25, 20.94], [2.75, 2.83, 22.88], [5.56, 0.03, 22.89], [2.75, 0.05, 22.9], [5.53, 2.84, 22.9], [1.32, 4.25, 24.81], [2.76, 0.04, 24.86], [5.54, 2.84, 24.86], [4.15, 4.25, 24.81], [1.33, 1.42, 24.81], [4.16, 1.42, 24.81], [1.34, 4.23, 37.64], [5.55, 0.04, 35.95], [4.15, 1.44, 34.11], [5.55, 0.04, 32.29], [4.15, 1.44, 30.47], [5.55, 0.04, 28.65], [4.15, 1.43, 26.84], [4.14, 4.23, 37.64], [2.76, 0.04, 35.95], [1.35, 1.44, 34.11], [2.76, 0.04, 32.29], [1.35, 1.44, 30.47], [2.76, 0.04, 28.67], [1.36, 1.43, 26.84], [1.35, 1.43, 37.64], [5.54, 2.83, 35.95], [4.13, 4.23, 34.11], [5.54, 2.83, 32.29], [4.13, 4.23, 30.47], [5.54, 2.83, 28.67], [4.14, 4.23, 26.84], [4.15, 1.43, 37.64], [2.74, 2.83, 35.95], [1.34, 4.23, 34.11], [2.74, 2.83, 32.29], [1.34, 4.23, 30.47], [2.74, 2.83, 28.65], [1.34, 4.23, 26.84]], "relaxed_positions_A": [[2.77, 2.82, 7.16], [0.0, 0.01, 7.44], [2.72, 0.03, 7.17], [5.54, 2.87, 7.17], [1.34, 4.23, 9.11], [2.79, 0.01, 9.06], [-0.01, 2.8, 9.06], [4.12, 4.24, 9.09], [1.35, 1.45, 9.09], [4.15, 1.43, 9.08], [5.57, 0.02, 11.12], [2.78, 2.81, 11.12], [5.51, 2.84, 11.09], [2.75, 0.06, 11.09], [4.13, 1.45, 13.05], [-0.01, 2.79, 13.05], [2.77, 5.59, 13.05], [1.33, 1.46, 13.05], [4.11, 4.25, 13.05], [1.32, 4.25, 13.06], [2.76, 2.82, 15.02], [5.58, 0.01, 15.02], [2.74, 0.05, 15.02], [5.53, 2.85, 15.02], [1.32, 4.25, 16.99], [2.77, 5.59, 16.99], [-0.01, 2.79, 16.99], [4.11, 4.25, 16.99], [1.33, 1.46, 16.99], [4.13, 1.45, 17.0], [5.57, 0.02, 18.97], [2.77, 2.8, 18.97], [5.52, 2.84, 18.97], [2.75, 0.06, 18.97], [4.14, 1.46, 20.93], [5.57, 2.79, 20.93], [2.76, 5.58, 20.93], [1.33, 1.46, 20.93], [4.11, 4.26, 20.93], [1.33, 4.25, 20.94], [2.75, 2.83, 22.89], [5.56, 0.02, 22.9], [2.75, 0.05, 22.9], [5.53, 2.84, 22.9], [1.32, 4.25, 24.81], [2.76, 0.04, 24.86], [5.54, 2.83, 24.86], [4.15, 4.25, 24.81], [1.33, 1.42, 24.81], [4.16, 1.42, 24.81], [1.34, 4.23, 37.65], [5.55, 0.04, 35.95], [4.15, 1.44, 34.12], [5.55, 0.04, 32.3], [4.15, 1.43, 30.47], [5.55, 0.04, 28.64], [4.15, 1.44, 26.85], [4.14, 4.23, 37.65], [2.76, 0.04, 35.95], [1.35, 1.44, 34.12], [2.76, 0.04, 32.3], [1.35, 1.43, 30.47], [2.76, 0.04, 28.68], [1.35, 1.43, 26.85], [1.36, 1.43, 37.65], [5.54, 2.83, 35.95], [4.13, 4.23, 34.12], [5.54, 2.83, 32.3], [4.13, 4.23, 30.47], [5.54, 2.83, 28.68], [4.13, 4.23, 26.85], [4.15, 1.43, 37.65], [2.74, 2.83, 35.95], [1.34, 4.23, 34.12], [2.74, 2.83, 32.3], [1.34, 4.23, 30.47], [2.74, 2.83, 28.64], [1.34, 4.23, 26.85]], "largest_force_eV_per_A": 0.01}, "run_times": ["structure search with the learned potential PET-MAD and D3 (78 atoms): 202 s on 16 vCPUs (AMD EPYC).", "r²SCAN+rVV10 potentials and edges of a bulk crystal in our DFT code (10 atoms): 10 s on 16 vCPUs (AMD EPYC).", "HSE06 band edges of a bulk crystal in our DFT code (10 atoms): 11 s on 16 vCPUs (AMD EPYC).", "r²SCAN+rVV10 relaxation of a slab in our DFT code, 5 runs (28 to 78 atoms): 32 to 520 s each on 16 vCPUs (AMD EPYC, Intel Xeon).", "r²SCAN+rVV10 single point of a slab in our DFT code, 5 runs (28 to 78 atoms): 37 to 206 s each on 16 vCPUs (AMD EPYC)."]}